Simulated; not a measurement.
{"material": "amorphous Mn₅₆Co₃₁Hf₁₃", "family": "amorphous alloys with manganese", "design": {"base": "Mn", "second": "Co", "second_percent": 31, "third": "Hf", "third_percent": 13, "fourth": null, "fourth_percent": 0}, "nominal_atomic_percent": {"Co": 31.0, "Hf": 13.0, "Mn": 56.0}, "method": "One cell of this glass, which learned potentials quenched from the melt and DFT then relaxed. One cell's values scatter about the glass's. So fast a quench leaves more disorder than a real glass has, and the composition may really crystallise or unmix. VASP then calculated the cells in r²SCAN at one k-point, with collinear spin from a ferromagnetic start. A learned potential proposes how the ions follow a strain, and directions in which it slides are pinned. That can leave one cell's modulus a fifth too high. The moduli are Voigt's averages, an upper bound. Neighbours are counted within the mean of their solid-angle shells, and their means are over the atoms. The mean bond length averages each kind of bond's median. The formation energy is from the elements' crystals and molecules, with no correction. Manganese's is antiferromagnetic γ-Mn, which r²SCAN put 0.12 eV per atom below the one collinear state that was tried of its real form, α-Mn.", "check_against_measurements": {"summary": "No magnetisation of this sort of alloy was compared with measurement. The spins were held collinear, and each calculation started from a ferromagnet. No other arrangement was tried, so this may not be even the calculation's own lowest state. A real alloy of this sort may be non-collinear, a spin glass or not ferromagnetic at all, so its magnetisation may be far lower, and its density and stiffness may differ with that.", "properties": {}}, "caution": "Some of these results are doubtful; see the notes after them.", "atoms_in_the_cell": {"Co": 31, "Hf": 13, "Mn": 55}, "density_g_per_cm3": 8.408, "mean_coordination": 12.202, "mean_bond_length_angstrom": 2.717, "formation_energy_ev_per_atom": 0.02, "failures": ["It gave no elastic constants. The learned potential, which proposes the ions' moves, kept sliding into other minima.", "The run was lost."], "structure_from_the_learned_potential": {"cubic_cell_side_angstrom": 11.158, "positions_angstrom": {"Co": [[10.902, 4.465, 9.834], [2.503, 7.184, 11.034], [6.169, 0.487, 2.59], [10.133, 1.313, 2.018], [6.705, 6.294, 10.385], [6.14, 7.612, 3.943], [7.835, 1.682, 1.361], [4.86, 3.782, 4.595], [8.823, 7.617, 7.139], [1.45, 2.395, 9.747], [8.855, 3.834, 2.357], [0.68, 0.884, 0.237], [2.403, 5.551, 1.695], [7.968, 0.483, 8.737], [3.073, 5.514, 5.737], [8.419, 10.562, 2.414], [10.958, 8.437, 8.269], [6.322, 8.064, 6.42], [4.205, 1.943, 2.814], [1.219, 7.785, 1.883], [4.182, 8.906, 8.095], [11.117, 10.257, 1.865], [8.923, 9.443, 9.275], [4.948, 3.87, 7.236], [10.165, 10.878, 7.388], [8.508, 6.555, 2.98], [4.207, 10.761, 3.954], [6.092, 10.232, 8.989], [5.962, 1.528, 4.826], [3.38, 1.809, 7.687], [1.068, 2.119, 5.27]], "Hf": [[5.008, 10.96, 6.698], [10.339, 11.151, 4.623], [3.824, 8.257, 5.42], [2.333, 3.878, 3.646], [4.075, 6.263, 8.345], [7.966, 8.433, 0.726], [9.809, 5.141, 7.362], [1.734, 0.911, 2.782], [4.826, 8.519, 10.792], [3.351, 0.296, 9.735], [10.949, 8.558, 10.98], [1.789, 3.959, 7.511], [10.091, 2.087, 8.8]], "Mn": [[7.008, 5.65, 7.789], [0.531, 3.539, 1.15], [9.86, 2.627, 6.004], [2.199, 10.977, 5.405], [9.33, 0.096, 11.074], [5.865, 9.335, 2.251], [0.368, 5.94, 0.453], [7.995, 9.856, 6.907], [1.575, 9.402, 3.746], [5.714, 1.678, 8.747], [4.415, 5.372, 0.006], [8.377, 8.56, 4.685], [3.527, 1.839, 5.279], [7.957, 1.123, 6.373], [10.658, 8.802, 5.945], [1.252, 6.92, 6.607], [6.843, 8.034, 8.784], [9.145, 4.518, 4.547], [10.275, 8.36, 3.097], [6.446, 2.96, 2.873], [3.779, 3.344, 9.506], [7.584, 3.07, 7.871], [0.981, 6.483, 9.136], [6.029, 6.675, 1.656], [2.872, 2.729, 0.78], [5.356, 2.179, 0.442], [2.143, 4.712, 10.453], [3.649, 8.048, 2.328], [7.817, 6.316, 5.387], [9.592, 2.978, 0.217], [4.084, 10.906, 1.408], [8.406, 4.479, 9.759], [5.456, 5.819, 5.719], [2.185, 9.801, 0.624], [8.313, 1.76, 3.897], [9.194, 5.725, 0.702], [6.691, 5.133, 3.485], [1.137, 1.015, 7.389], [2.217, 8.756, 9.327], [10.944, 5.528, 2.789], [6.983, 4.263, 0.751], [0.486, 10.663, 9.373], [4.233, 6.038, 3.528], [10.8, 2.907, 3.591], [7.194, 3.705, 5.705], [4.687, 4.279, 2.026], [10.197, 6.719, 4.971], [1.706, 9.609, 7.158], [7.557, 2.212, 10.26], [9.132, 6.878, 9.527], [0.36, 4.73, 5.296], [6.501, 10.994, 0.089], [5.967, 4.116, 9.541], [1.729, 6.713, 4.004], [6.828, 10.317, 4.524]]}}, "structure_relaxed_by_dft": {"cubic_cell_side_angstrom": 11.229, "positions_angstrom": {"Co": [[11.034, 4.157, 9.579], [2.436, 7.144, 0.032], [6.321, 0.64, 2.534], [10.249, 1.243, 2.108], [6.796, 6.368, 10.557], [5.756, 8.069, 4.201], [8.004, 1.702, 1.341], [4.952, 4.026, 4.421], [8.962, 7.901, 7.357], [1.378, 2.123, 9.777], [9.18, 3.736, 2.075], [0.677, 0.767, 0.247], [2.227, 5.576, 1.672], [7.819, 0.279, 8.853], [2.959, 5.163, 5.787], [8.511, 10.607, 2.369], [11.077, 8.351, 8.205], [6.223, 8.021, 6.521], [4.292, 1.842, 2.976], [0.979, 7.542, 1.9], [4.521, 8.688, 8.027], [11.032, 10.303, 1.639], [9.148, 9.598, 9.302], [5.023, 3.773, 7.185], [9.932, 10.626, 7.192], [7.748, 7.99, 3.197], [4.408, 10.675, 3.871], [5.825, 10.455, 8.924], [6.058, 1.549, 4.863], [3.142, 1.327, 7.61], [1.3, 2.353, 5.464]], "Hf": [[5.055, 10.954, 6.429], [10.616, 0.184, 4.679], [3.489, 8.376, 5.462], [2.338, 3.873, 3.614], [3.974, 6.187, 8.462], [8.083, 8.646, 0.507], [9.95, 5.367, 7.515], [1.756, 0.901, 2.742], [4.727, 8.57, 10.813], [3.458, 0.191, 9.797], [11.084, 8.458, 10.998], [1.703, 3.729, 7.688], [10.048, 1.684, 8.8]], "Mn": [[7.188, 5.964, 7.886], [0.744, 3.374, 1.419], [10.18, 2.711, 6.228], [2.403, 11.225, 5.226], [9.4, 11.198, 11.2], [6.034, 9.534, 2.167], [10.947, 5.637, 0.349], [7.58, 9.848, 7.154], [1.316, 9.431, 3.49], [5.689, 1.664, 8.318], [4.45, 5.715, 11.161], [9.133, 9.153, 5.188], [3.762, 2.284, 5.495], [8.068, 1.045, 6.439], [0.552, 9.254, 6.061], [1.531, 6.849, 6.902], [6.902, 8.28, 9.085], [9.174, 4.552, 4.542], [10.104, 8.401, 2.805], [6.527, 3.016, 2.885], [3.775, 3.014, 9.436], [7.949, 3.275, 7.953], [0.761, 6.328, 9.292], [6.014, 6.997, 1.595], [2.861, 2.099, 0.634], [5.424, 2.053, 0.517], [2.091, 4.533, 10.618], [3.56, 8.44, 2.378], [8.027, 6.697, 5.442], [10.059, 2.597, 0.054], [4.214, 11.022, 1.352], [8.686, 4.565, 10.12], [5.243, 5.926, 5.921], [2.074, 9.871, 0.576], [8.452, 1.699, 3.877], [8.668, 6.183, 1.67], [6.749, 5.497, 3.537], [0.798, 0.819, 7.194], [2.227, 8.428, 9.276], [10.986, 5.472, 2.947], [6.909, 4.374, 0.781], [0.515, 10.622, 9.397], [4.128, 6.128, 3.487], [10.938, 2.828, 3.697], [7.042, 3.701, 5.601], [4.349, 4.047, 1.846], [10.565, 7.052, 5.144], [2.607, 10.104, 7.495], [7.588, 2.113, 10.285], [9.186, 7.029, 9.664], [0.475, 4.751, 5.454], [6.631, 10.94, 11.189], [5.975, 4.255, 9.484], [1.695, 6.762, 4.153], [6.993, 10.434, 4.437]]}}, "notes_on_the_results": {"known_limit": "The mean bond length averages each kind of bond's median length, by their numbers. So it isn't a true mean, and can't show a tail of long bonds. This method's moduli of metallic glasses are probably too high for r²SCAN, because DFT's stresses are taken along the ions' moves that a learned potential proposes. "}, "run_times": ["melt and quench on the learned potential PET-OMat-S 1.0 (with VASP's single points, to correct its pressure), 4 runs (99 to 101 atoms): 2,982 to 6,506 s each on 16 vCPUs (AMD EPYC).", "r²SCAN relaxation in VASP, 4 runs (99 to 101 atoms): 5,347 to 32,387 s each on 16 vCPUs (AMD EPYC, Intel Xeon).", "a step, with no result, 2 runs: 468 to 787 s each on 60 vCPUs (AMD EPYC, Intel Xeon).", "a step, with no result as it stopped with an error, 4 runs: 543 to 608 s each on 16 vCPUs (AMD EPYC)."]}